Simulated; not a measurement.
{"series": "Thermal ALD from MoH2Cp2 and O2 and then H2", "what_changes": "the film or its face", "about": "These values are gathered from the members' own records, and the series may have further members that aren't given here. A pair of members is compared in the methods that have both. The methods disagree on it if two put it in opposite orders, each by more than any stated margin, and it's otherwise too close to tell if one is within that margin. Signs are counted likewise. A percentage is null where the mean size is within the margin. Agreement between methods doesn't show that they're right.", "quantities": [{"quantity": "the lowest temperature at which the film grows, limited or not, in K", "methods_and_checks": ["Our own mean-field simulations of thermal ALD on one face of the film, every 25 °C from 50 to 650 °C, with rate constants from plane-wave DFT: rev-vdW-DF2's structures and vibrations, and each functional's single points. Doses are 10 Pa of the precursor for 2 s and 100 Pa of each co-reactant for 10 s. optB88-vdW is close kin to rev-vdW-DF2, and RPBE has no dispersion, which can give a molecule a false barrier to landing. The model has only the film's own surface and buries free carbon only where a quantity says so, so it can miss the decomposition that ends a real window. It assumes that by-products never return, so that an uphill cycle can run, that a dose of Si or B limits itself, and that just one layer of a compound film can react in a cycle, and mixes freely. It also assumes that H and a co-reactant's own species don't crowd the precursor's, though in DFT's layers they do. Many windows rest on that, so a note gives rev-vdW-DF2's value with shared crowding where it differs. Each cycle has its own list of steps, whose choice can change a carbon-bearing precursor's growth hundreds of times, and decide whether there is any. A full layer can jam, since a step's products need their whole size in it, which can give a false lack of growth. Growth can be very sensitive to those sizes: making one residue 7% smaller cut one cycle's a hundredfold, and giving fragments that differ only in H their own sizes, in place of one, moved some onsets by over 200 K, in several functionals alike. Growth counts as the film's where it's near its composition, the precursor doesn't go on depositing with its residues, and no one foreign solid stays favoured, with over one atom a nm² of its foreign elements on the face, through all the doses (in unlimited growth, the precursor's) of the last cycle, or of most of the last ones where they swing. One usually is after some dose, so a real film may be impure. Growth doesn't count as self-limited where a longer dose of the precursor, or of a co-reactant with Al or Zn, was found to raise the deposit steeply, to several layers. All four functionals put every checked deposition from a halide, a carbonyl or RuO4 too far uphill, by about half of its enthalpy's mean size, so a lack of growth, or etching, may be false even where they agree. This model missed our pass mark against published processes (70% of each outcome right, and temperatures within 50 K, better than guessing their median and 75% in order). So did an earlier version, whose cases guided its changes. It ran at its own doses, on flat faces, and is fitted to no case, but wasn't built blind to any. Growth counted, self-limited or not, at any temperature that the paper tried, unless one foreign solid stayed favoured. The figures are rev-vdW-DF2's. Its new cases are too few for a pass. Of 6 processes that grew the metal, it grew it in 3, but all of those are just old cases with one more dose. In 6 that grew an oxide or a nitride, it grew no metal, but nothing else either. For 7 precursors, its temperatures of decomposition were a mean 219 K from the published ones (42% of the absolute temperature; +162 K with its sign), or 120 K (23%; +40 K) if their carbon can become graphite, against 85 K for guessing their median. Many of the published ones are only upper bounds, and one is disputed. On the old cases, which are no test of the changes, it grew the metal in 19 of the 24 that did (RPBE in 4, and rev-vdW-DF2 in 2 if every adsorbate crowds every other), and wrongly in 3 of the 11 that didn't. It was off by 78 K (16%; +58 K) in 18 lowest reported temperatures of growth, against 47 K for guessing, and by 267 K (50%; +255 K) in 8 of decomposition, or 126 K (24%; +37 K) with graphite, against 86 K. Temperatures outside 50 to 650 °C count as those ends, and without graphite 9 of the 15 precursors didn't decompose below 650 °C. Most of the processes that grew the metal burn the ligands of Ru, Rh or Ir, and none confirms the model's growth from a chloride, or of a silicide or an aluminide. The model also missed our pass mark on published processes for Co, Cu, Ni, Pt, W and four nitrides, with no silicide or aluminide among them. They were listed beforehand, but the model was then changed after runs on closely related cycles, and a few weren't calculated. In rev-vdW-DF2 it grew the metal in 13 of 15 that did (7 if every adsorbate crowds every other, and 4 in RPBE), though two of those were only a Cu precursor's own decomposition. The count stayed at 13 until more of nitrogen's steps were added, which made it 14, but that came after these results had been seen, so the gain is no test. It grew the metal in just 2 of 12 more that had been set aside as poorer tests. It grew a conducting nitride in 2 of 10 that did, and only from 450 °C. Of 28 that gave an oxide, another nitride or nothing, it wrongly grew the conductor in 11 (4 with that crowding), and nothing in 14. With O₂ or O₃ as the only co-reactant, all 12 processes of Co, Cu, Ni and W really gave oxides, but it gave the metal in 7. It was off by a mean 122 K (23% of the absolute temperature; +89 K with its sign) in 11 lowest reported temperatures of growth, most of all on the nitrides, against 79 K for guessing their median. In 11 temperatures of decomposition, many only bounds and none on Cu or Ni, it was off by 264 K (51%; +264 K), or 135 K (26%; +84 K) with graphite, against 66 K. Those figures count as 650 °C the 2 that didn't grow below that, and the 7 that didn't decompose (1 with graphite)."], "members": [{"member": "Mo(110)", "note": "With shared crowding, none. The cycles already deposit from 473 K in rev-vdW-DF2 (solid MoO2), 373 K in r²SCAN+rVV10 (solid MoO2), 473 K in optB88-vdW (solid MoO2) and 448 K in RPBE (solid Mo4O11), and only the favouring of that solid keeps this from counting. How much of it would form wasn't calculated. At 400 °C rev-vdW-DF2 favours solid C after MoH2Cp2, by 1.32 eV an atom; and MoO2 after O2, by 1.51 eV an atom; and MoO2 after H2, by 0.09 eV an atom. The model keeps such atoms on top, for another dose to remove, so a real film may be less pure, or that solid. As the precursor lands, a ligand already lets go of much of its hold on the metal, so its binding includes that, and its first barriers aren't those of the whole molecule. Whether a search finds such a form is partly chance, and can make similar precursors' binding differ by over 2 eV. The precursor's carbon has no sink in the model's main runs, so any that stays shuts the face, and limits the growth by assumption. A lack of deposition by the precursor alone, or a window's upper end, is therefore no sign that it's stable. In the other limit, if its carbon can also become graphite with no barrier, which may be too easy, the precursor alone first goes on depositing at 75 °C in rev-vdW-DF2. Only bare C atoms and chains become graphite, so any other fragments can jam the face, and delay that by over 100 K. At 125 °C in r²SCAN+rVV10 the cycles don't settle, but swing, and their mean is given. Such swings need the model's uniform layer, and may not be real. Near or below the simulated amounts of O*, DFT's layers rebuild the face or react, so their saturation is unsure, and a real face may go on reacting.", "rev-vdW-DF2": 648.0, "r²SCAN+rVV10": 698.0, "optB88-vdW": 673.0, "RPBE": 573.0}, {"member": "Mo(111)", "note": "With shared crowding, 898 K. The cycles already deposit from 548 K in rev-vdW-DF2 (solid MoO2), 548 K in r²SCAN+rVV10 (solid MoO2) and 548 K in optB88-vdW (solid MoO2), and only the favouring of that solid keeps this from counting. How much of it would form wasn't calculated. At 350 °C rev-vdW-DF2 favours solid C after MoH2Cp2, by 1.21 eV an atom; and MoO2 after O2, by 1.55 eV an atom. The model keeps such atoms on top, for another dose to remove, so a real film may be less pure, or that solid. As the precursor lands, a ligand already lets go of much of its hold on the metal, so its binding includes that, and its first barriers aren't those of the whole molecule. Whether a search finds such a form is partly chance, and can make similar precursors' binding differ by over 2 eV. The precursor's carbon has no sink in the model's main runs, so any that stays shuts the face, and limits the growth by assumption. A lack of deposition by the precursor alone, or a window's upper end, is therefore no sign that it's stable. In the other limit, if its carbon can also become graphite with no barrier, which may be too easy, the precursor alone first goes on depositing at 125 °C in rev-vdW-DF2. Only bare C atoms and chains become graphite, so any other fragments can jam the face, and delay that by over 100 K. MoO3 leaves as fast as its vapour pressure in the model allows at 625 to 650 °C in rev-vdW-DF2; 300 to 375 °C in RPBE. That rate is an upper bound, and the pressure can be several powers of ten off, so any etching, onset or end of growth there is unsure. At 325 °C in RPBE the cycles don't settle, but swing, and their mean is given. Such swings need the model's uniform layer, and may not be real. Up to 400 °C the film is etched as MoO3 in only some functionals (350 to 400 °C in RPBE), so that may be their error. At 350 °C that gas's vapour pressure is about 1e-16 Pa in rev-vdW-DF2, 1e-20 Pa in r²SCAN+rVV10, 1e-17 Pa in optB88-vdW and 1e-5 Pa in RPBE. Near or below the simulated amounts of O*, DFT's layers rebuild the face or react, so their saturation is unsure, and a real face may go on reacting.", "rev-vdW-DF2": 573.0, "r²SCAN+rVV10": 623.0, "optB88-vdW": 598.0, "RPBE": 598.0}, {"member": "Mo(321)", "note": "With shared crowding, none. The cycles already deposit from 373 K in rev-vdW-DF2 (solid MoO2), 423 K in r²SCAN+rVV10 (solid MoO2), 373 K in optB88-vdW (solid MoO2) and 523 K in RPBE (solid Mo4O11), and only the favouring of that solid keeps this from counting. How much of it would form wasn't calculated. At 350 °C rev-vdW-DF2 favours solid C after MoH2Cp2, by 0.66 eV an atom; and MoO2 after O2, by 1.55 eV an atom; and MoO2 after H2, by 0.41 eV an atom. The model keeps such atoms on top, for another dose to remove, so a real film may be less pure, or that solid. In the model all sites are alike, and each fragment and top has the best place that was found, so on this face every site can act as the step's edge, and the terraces have no paths of their own. As the precursor lands, a ligand already lets go of much of its hold on the metal, so its binding includes that, and its first barriers aren't those of the whole molecule. Whether a search finds such a form is partly chance, and can make similar precursors' binding differ by over 2 eV. The precursor's carbon has no sink in the model's main runs, so any that stays shuts the face, and limits the growth by assumption. A lack of deposition by the precursor alone, or a window's upper end, is therefore no sign that it's stable. In the other limit, if its carbon can also become graphite with no barrier, which may be too easy, the precursor alone first goes on depositing at 150 °C in rev-vdW-DF2. Only bare C atoms and chains become graphite, so any other fragments can jam the face, and delay that by over 100 K. MoO3 leaves as fast as its vapour pressure in the model allows at 300 to 375 °C in RPBE. That rate is an upper bound, and the pressure can be several powers of ten off, so any etching, onset or end of growth there is unsure. At 100 °C in rev-vdW-DF2 the cycles don't settle, but swing, and their mean is given. Such swings need the model's uniform layer, and may not be real. Up to 400 °C the film is etched as MoO3 in only some functionals (350 to 400 °C in RPBE), so that may be their error. At 350 °C that gas's vapour pressure is about 1e-16 Pa in rev-vdW-DF2, 1e-20 Pa in r²SCAN+rVV10, 1e-17 Pa in optB88-vdW and 1e-5 Pa in RPBE. Near or below the simulated amounts of O*, DFT's layers rebuild the face or react, so their saturation is unsure, and a real face may go on reacting.", "rev-vdW-DF2": 548.0, "r²SCAN+rVV10": 623.0, "optB88-vdW": 573.0, "RPBE": 548.0}], "agreement": {"margin": 25.0, "all methods but RPBE": {"on_each_member's_sign": {"agree": 3, "disagree": 0}, "on_each_pair's_order": {"agree": 2, "disagree": 0, "too_close_to_tell": 1}}, "all methods": {"on_each_member's_sign": {"agree": 3, "disagree": 0}, "on_each_pair's_order": {"agree": 0, "disagree": 0, "too_close_to_tell": 3}}, "r²SCAN+rVV10 against rev-vdW-DF2": {"on_each_member's_sign": {"agree": 3, "disagree": 0}, "on_each_pair's_order": {"agree": 2, "disagree": 0, "too_close_to_tell": 1}, "mean_difference": 58.3, "mean_absolute_difference_as_percent_of_the_mean_size": 9.9, "mean_absolute_difference_in_changes_between_members_as_percent_of_their_mean_size": 25.0}, "optB88-vdW against rev-vdW-DF2": {"on_each_member's_sign": {"agree": 3, "disagree": 0}, "on_each_pair's_order": {"agree": 2, "disagree": 0, "too_close_to_tell": 1}, "mean_difference": 25.0, "mean_absolute_difference_as_percent_of_the_mean_size": 4.2, "mean_absolute_difference_in_changes_between_members_as_percent_of_their_mean_size": 0.0}, "RPBE against rev-vdW-DF2": {"on_each_member's_sign": {"agree": 3, "disagree": 0}, "on_each_pair's_order": {"agree": 0, "disagree": 0, "too_close_to_tell": 3}, "mean_difference": -16.7, "mean_absolute_difference_as_percent_of_the_mean_size": 5.7, "mean_absolute_difference_in_changes_between_members_as_percent_of_their_mean_size": 100.0}}}, {"quantity": "the lowest temperature at which one dose of the precursor by itself leaves a C atom a nm² in broken ligands, in K", "methods_and_checks": ["Our own mean-field simulations of thermal ALD on one face of the film, every 25 °C from 50 to 650 °C, with rate constants from plane-wave DFT: rev-vdW-DF2's structures and vibrations, and each functional's single points. Doses are 10 Pa of the precursor for 2 s and 100 Pa of each co-reactant for 10 s. optB88-vdW is close kin to rev-vdW-DF2, and RPBE has no dispersion, which can give a molecule a false barrier to landing. The model has only the film's own surface and buries free carbon only where a quantity says so, so it can miss the decomposition that ends a real window. It assumes that by-products never return, so that an uphill cycle can run, that a dose of Si or B limits itself, and that just one layer of a compound film can react in a cycle, and mixes freely. It also assumes that H and a co-reactant's own species don't crowd the precursor's, though in DFT's layers they do. Many windows rest on that, so a note gives rev-vdW-DF2's value with shared crowding where it differs. Each cycle has its own list of steps, whose choice can change a carbon-bearing precursor's growth hundreds of times, and decide whether there is any. A full layer can jam, since a step's products need their whole size in it, which can give a false lack of growth. Growth can be very sensitive to those sizes: making one residue 7% smaller cut one cycle's a hundredfold, and giving fragments that differ only in H their own sizes, in place of one, moved some onsets by over 200 K, in several functionals alike. Growth counts as the film's where it's near its composition, the precursor doesn't go on depositing with its residues, and no one foreign solid stays favoured, with over one atom a nm² of its foreign elements on the face, through all the doses (in unlimited growth, the precursor's) of the last cycle, or of most of the last ones where they swing. One usually is after some dose, so a real film may be impure. Growth doesn't count as self-limited where a longer dose of the precursor, or of a co-reactant with Al or Zn, was found to raise the deposit steeply, to several layers. All four functionals put every checked deposition from a halide, a carbonyl or RuO4 too far uphill, by about half of its enthalpy's mean size, so a lack of growth, or etching, may be false even where they agree. This model missed our pass mark against published processes (70% of each outcome right, and temperatures within 50 K, better than guessing their median and 75% in order). So did an earlier version, whose cases guided its changes. It ran at its own doses, on flat faces, and is fitted to no case, but wasn't built blind to any. Growth counted, self-limited or not, at any temperature that the paper tried, unless one foreign solid stayed favoured. The figures are rev-vdW-DF2's. Its new cases are too few for a pass. Of 6 processes that grew the metal, it grew it in 3, but all of those are just old cases with one more dose. In 6 that grew an oxide or a nitride, it grew no metal, but nothing else either. For 7 precursors, its temperatures of decomposition were a mean 219 K from the published ones (42% of the absolute temperature; +162 K with its sign), or 120 K (23%; +40 K) if their carbon can become graphite, against 85 K for guessing their median. Many of the published ones are only upper bounds, and one is disputed. On the old cases, which are no test of the changes, it grew the metal in 19 of the 24 that did (RPBE in 4, and rev-vdW-DF2 in 2 if every adsorbate crowds every other), and wrongly in 3 of the 11 that didn't. It was off by 78 K (16%; +58 K) in 18 lowest reported temperatures of growth, against 47 K for guessing, and by 267 K (50%; +255 K) in 8 of decomposition, or 126 K (24%; +37 K) with graphite, against 86 K. Temperatures outside 50 to 650 °C count as those ends, and without graphite 9 of the 15 precursors didn't decompose below 650 °C. Most of the processes that grew the metal burn the ligands of Ru, Rh or Ir, and none confirms the model's growth from a chloride, or of a silicide or an aluminide. The model also missed our pass mark on published processes for Co, Cu, Ni, Pt, W and four nitrides, with no silicide or aluminide among them. They were listed beforehand, but the model was then changed after runs on closely related cycles, and a few weren't calculated. In rev-vdW-DF2 it grew the metal in 13 of 15 that did (7 if every adsorbate crowds every other, and 4 in RPBE), though two of those were only a Cu precursor's own decomposition. The count stayed at 13 until more of nitrogen's steps were added, which made it 14, but that came after these results had been seen, so the gain is no test. It grew the metal in just 2 of 12 more that had been set aside as poorer tests. It grew a conducting nitride in 2 of 10 that did, and only from 450 °C. Of 28 that gave an oxide, another nitride or nothing, it wrongly grew the conductor in 11 (4 with that crowding), and nothing in 14. With O₂ or O₃ as the only co-reactant, all 12 processes of Co, Cu, Ni and W really gave oxides, but it gave the metal in 7. It was off by a mean 122 K (23% of the absolute temperature; +89 K with its sign) in 11 lowest reported temperatures of growth, most of all on the nitrides, against 79 K for guessing their median. In 11 temperatures of decomposition, many only bounds and none on Cu or Ni, it was off by 264 K (51%; +264 K), or 135 K (26%; +84 K) with graphite, against 66 K. Those figures count as 650 °C the 2 that didn't grow below that, and the 7 that didn't decompose (1 with graphite)."], "members": [{"member": "Mo(110)", "note": "Perhaps lower in rev-vdW-DF2, r²SCAN+rVV10, optB88-vdW and RPBE. As the precursor lands, a ligand already lets go of much of its hold on the metal, so its binding includes that, and its first barriers aren't those of the whole molecule. Whether a search finds such a form is partly chance, and can make similar precursors' binding differ by over 2 eV. The precursor's carbon has no sink in the model's main runs, so any that stays shuts the face, and limits the growth by assumption. A lack of deposition by the precursor alone, or a window's upper end, is therefore no sign that it's stable. In the other limit, if its carbon can also become graphite with no barrier, which may be too easy, the precursor alone first goes on depositing at 75 °C in rev-vdW-DF2. Only bare C atoms and chains become graphite, so any other fragments can jam the face, and delay that by over 100 K.", "rev-vdW-DF2": 323.0, "r²SCAN+rVV10": 323.0, "optB88-vdW": 323.0, "RPBE": 323.0}, {"member": "Mo(111)", "note": "Perhaps lower in rev-vdW-DF2, r²SCAN+rVV10, optB88-vdW and RPBE. With shared crowding, 373 K. As the precursor lands, a ligand already lets go of much of its hold on the metal, so its binding includes that, and its first barriers aren't those of the whole molecule. Whether a search finds such a form is partly chance, and can make similar precursors' binding differ by over 2 eV. The precursor's carbon has no sink in the model's main runs, so any that stays shuts the face, and limits the growth by assumption. A lack of deposition by the precursor alone, or a window's upper end, is therefore no sign that it's stable. In the other limit, if its carbon can also become graphite with no barrier, which may be too easy, the precursor alone first goes on depositing at 125 °C in rev-vdW-DF2. Only bare C atoms and chains become graphite, so any other fragments can jam the face, and delay that by over 100 K.", "rev-vdW-DF2": 323.0, "r²SCAN+rVV10": 323.0, "optB88-vdW": 323.0, "RPBE": 323.0}, {"member": "Mo(321)", "note": "Perhaps lower in rev-vdW-DF2, r²SCAN+rVV10, optB88-vdW and RPBE. In the model all sites are alike, and each fragment and top has the best place that was found, so on this face every site can act as the step's edge, and the terraces have no paths of their own. As the precursor lands, a ligand already lets go of much of its hold on the metal, so its binding includes that, and its first barriers aren't those of the whole molecule. Whether a search finds such a form is partly chance, and can make similar precursors' binding differ by over 2 eV. The precursor's carbon has no sink in the model's main runs, so any that stays shuts the face, and limits the growth by assumption. A lack of deposition by the precursor alone, or a window's upper end, is therefore no sign that it's stable. In the other limit, if its carbon can also become graphite with no barrier, which may be too easy, the precursor alone first goes on depositing at 150 °C in rev-vdW-DF2. Only bare C atoms and chains become graphite, so any other fragments can jam the face, and delay that by over 100 K.", "rev-vdW-DF2": 323.0, "r²SCAN+rVV10": 323.0, "optB88-vdW": 323.0, "RPBE": 323.0}], "agreement": {"margin": 25.0, "all methods but RPBE": {"on_each_member's_sign": {"agree": 3, "disagree": 0}, "on_each_pair's_order": {"agree": 0, "disagree": 0, "too_close_to_tell": 3}}, "all methods": {"on_each_member's_sign": {"agree": 3, "disagree": 0}, "on_each_pair's_order": {"agree": 0, "disagree": 0, "too_close_to_tell": 3}}, "r²SCAN+rVV10 against rev-vdW-DF2": {"on_each_member's_sign": {"agree": 3, "disagree": 0}, "on_each_pair's_order": {"agree": 0, "disagree": 0, "too_close_to_tell": 3}, "mean_difference": 0.0, "mean_absolute_difference_as_percent_of_the_mean_size": 0.0, "mean_absolute_difference_in_changes_between_members_as_percent_of_their_mean_size": null}, "optB88-vdW against rev-vdW-DF2": {"on_each_member's_sign": {"agree": 3, "disagree": 0}, "on_each_pair's_order": {"agree": 0, "disagree": 0, "too_close_to_tell": 3}, "mean_difference": 0.0, "mean_absolute_difference_as_percent_of_the_mean_size": 0.0, "mean_absolute_difference_in_changes_between_members_as_percent_of_their_mean_size": null}, "RPBE against rev-vdW-DF2": {"on_each_member's_sign": {"agree": 3, "disagree": 0}, "on_each_pair's_order": {"agree": 0, "disagree": 0, "too_close_to_tell": 3}, "mean_difference": 0.0, "mean_absolute_difference_as_percent_of_the_mean_size": 0.0, "mean_absolute_difference_in_changes_between_members_as_percent_of_their_mean_size": null}}}, {"quantity": "the lowest temperature at which the precursor by itself goes on depositing if its carbon can also become graphite with no barrier, in K", "methods_and_checks": ["Our own mean-field simulations of thermal ALD on one face of the film, every 25 °C from 50 to 650 °C, with rate constants from plane-wave DFT: rev-vdW-DF2's structures and vibrations, and each functional's single points. Doses are 10 Pa of the precursor for 2 s and 100 Pa of each co-reactant for 10 s. optB88-vdW is close kin to rev-vdW-DF2, and RPBE has no dispersion, which can give a molecule a false barrier to landing. The model has only the film's own surface and buries free carbon only where a quantity says so, so it can miss the decomposition that ends a real window. It assumes that by-products never return, so that an uphill cycle can run, that a dose of Si or B limits itself, and that just one layer of a compound film can react in a cycle, and mixes freely. It also assumes that H and a co-reactant's own species don't crowd the precursor's, though in DFT's layers they do. Many windows rest on that, so a note gives rev-vdW-DF2's value with shared crowding where it differs. Each cycle has its own list of steps, whose choice can change a carbon-bearing precursor's growth hundreds of times, and decide whether there is any. A full layer can jam, since a step's products need their whole size in it, which can give a false lack of growth. Growth can be very sensitive to those sizes: making one residue 7% smaller cut one cycle's a hundredfold, and giving fragments that differ only in H their own sizes, in place of one, moved some onsets by over 200 K, in several functionals alike. Growth counts as the film's where it's near its composition, the precursor doesn't go on depositing with its residues, and no one foreign solid stays favoured, with over one atom a nm² of its foreign elements on the face, through all the doses (in unlimited growth, the precursor's) of the last cycle, or of most of the last ones where they swing. One usually is after some dose, so a real film may be impure. Growth doesn't count as self-limited where a longer dose of the precursor, or of a co-reactant with Al or Zn, was found to raise the deposit steeply, to several layers. All four functionals put every checked deposition from a halide, a carbonyl or RuO4 too far uphill, by about half of its enthalpy's mean size, so a lack of growth, or etching, may be false even where they agree. This model missed our pass mark against published processes (70% of each outcome right, and temperatures within 50 K, better than guessing their median and 75% in order). So did an earlier version, whose cases guided its changes. It ran at its own doses, on flat faces, and is fitted to no case, but wasn't built blind to any. Growth counted, self-limited or not, at any temperature that the paper tried, unless one foreign solid stayed favoured. The figures are rev-vdW-DF2's. Its new cases are too few for a pass. Of 6 processes that grew the metal, it grew it in 3, but all of those are just old cases with one more dose. In 6 that grew an oxide or a nitride, it grew no metal, but nothing else either. For 7 precursors, its temperatures of decomposition were a mean 219 K from the published ones (42% of the absolute temperature; +162 K with its sign), or 120 K (23%; +40 K) if their carbon can become graphite, against 85 K for guessing their median. Many of the published ones are only upper bounds, and one is disputed. On the old cases, which are no test of the changes, it grew the metal in 19 of the 24 that did (RPBE in 4, and rev-vdW-DF2 in 2 if every adsorbate crowds every other), and wrongly in 3 of the 11 that didn't. It was off by 78 K (16%; +58 K) in 18 lowest reported temperatures of growth, against 47 K for guessing, and by 267 K (50%; +255 K) in 8 of decomposition, or 126 K (24%; +37 K) with graphite, against 86 K. Temperatures outside 50 to 650 °C count as those ends, and without graphite 9 of the 15 precursors didn't decompose below 650 °C. Most of the processes that grew the metal burn the ligands of Ru, Rh or Ir, and none confirms the model's growth from a chloride, or of a silicide or an aluminide. The model also missed our pass mark on published processes for Co, Cu, Ni, Pt, W and four nitrides, with no silicide or aluminide among them. They were listed beforehand, but the model was then changed after runs on closely related cycles, and a few weren't calculated. In rev-vdW-DF2 it grew the metal in 13 of 15 that did (7 if every adsorbate crowds every other, and 4 in RPBE), though two of those were only a Cu precursor's own decomposition. The count stayed at 13 until more of nitrogen's steps were added, which made it 14, but that came after these results had been seen, so the gain is no test. It grew the metal in just 2 of 12 more that had been set aside as poorer tests. It grew a conducting nitride in 2 of 10 that did, and only from 450 °C. Of 28 that gave an oxide, another nitride or nothing, it wrongly grew the conductor in 11 (4 with that crowding), and nothing in 14. With O₂ or O₃ as the only co-reactant, all 12 processes of Co, Cu, Ni and W really gave oxides, but it gave the metal in 7. It was off by a mean 122 K (23% of the absolute temperature; +89 K with its sign) in 11 lowest reported temperatures of growth, most of all on the nitrides, against 79 K for guessing their median. In 11 temperatures of decomposition, many only bounds and none on Cu or Ni, it was off by 264 K (51%; +264 K), or 135 K (26%; +84 K) with graphite, against 66 K. Those figures count as 650 °C the 2 that didn't grow below that, and the 7 that didn't decompose (1 with graphite)."], "members": [{"member": "Mo(110)", "note": "With shared crowding, 473 K. As the precursor lands, a ligand already lets go of much of its hold on the metal, so its binding includes that, and its first barriers aren't those of the whole molecule. Whether a search finds such a form is partly chance, and can make similar precursors' binding differ by over 2 eV. The precursor's carbon has no sink in the model's main runs, so any that stays shuts the face, and limits the growth by assumption. A lack of deposition by the precursor alone, or a window's upper end, is therefore no sign that it's stable. In the other limit, if its carbon can also become graphite with no barrier, which may be too easy, the precursor alone first goes on depositing at 75 °C in rev-vdW-DF2. Only bare C atoms and chains become graphite, so any other fragments can jam the face, and delay that by over 100 K.", "rev-vdW-DF2": 348.0, "r²SCAN+rVV10": 373.0, "optB88-vdW": 448.0, "RPBE": 373.0}, {"member": "Mo(111)", "note": "With shared crowding, 473 K. As the precursor lands, a ligand already lets go of much of its hold on the metal, so its binding includes that, and its first barriers aren't those of the whole molecule. Whether a search finds such a form is partly chance, and can make similar precursors' binding differ by over 2 eV. The precursor's carbon has no sink in the model's main runs, so any that stays shuts the face, and limits the growth by assumption. A lack of deposition by the precursor alone, or a window's upper end, is therefore no sign that it's stable. In the other limit, if its carbon can also become graphite with no barrier, which may be too easy, the precursor alone first goes on depositing at 125 °C in rev-vdW-DF2. Only bare C atoms and chains become graphite, so any other fragments can jam the face, and delay that by over 100 K.", "rev-vdW-DF2": 398.0, "r²SCAN+rVV10": 423.0, "optB88-vdW": 423.0, "RPBE": 448.0}, {"member": "Mo(321)", "note": "In the model all sites are alike, and each fragment and top has the best place that was found, so on this face every site can act as the step's edge, and the terraces have no paths of their own. As the precursor lands, a ligand already lets go of much of its hold on the metal, so its binding includes that, and its first barriers aren't those of the whole molecule. Whether a search finds such a form is partly chance, and can make similar precursors' binding differ by over 2 eV. The precursor's carbon has no sink in the model's main runs, so any that stays shuts the face, and limits the growth by assumption. A lack of deposition by the precursor alone, or a window's upper end, is therefore no sign that it's stable. In the other limit, if its carbon can also become graphite with no barrier, which may be too easy, the precursor alone first goes on depositing at 150 °C in rev-vdW-DF2. Only bare C atoms and chains become graphite, so any other fragments can jam the face, and delay that by over 100 K.", "rev-vdW-DF2": 423.0, "r²SCAN+rVV10": 473.0, "optB88-vdW": 448.0, "RPBE": 498.0}], "agreement": {"margin": 25.0, "all methods but RPBE": {"on_each_member's_sign": {"agree": 3, "disagree": 0}, "on_each_pair's_order": {"agree": 0, "disagree": 0, "too_close_to_tell": 3}}, "all methods": {"on_each_member's_sign": {"agree": 3, "disagree": 0}, "on_each_pair's_order": {"agree": 0, "disagree": 0, "too_close_to_tell": 3}}, "r²SCAN+rVV10 against rev-vdW-DF2": {"on_each_member's_sign": {"agree": 3, "disagree": 0}, "on_each_pair's_order": {"agree": 2, "disagree": 0, "too_close_to_tell": 1}, "mean_difference": 33.3, "mean_absolute_difference_as_percent_of_the_mean_size": 8.6, "mean_absolute_difference_in_changes_between_members_as_percent_of_their_mean_size": 33.3}, "optB88-vdW against rev-vdW-DF2": {"on_each_member's_sign": {"agree": 3, "disagree": 0}, "on_each_pair's_order": {"agree": 0, "disagree": 0, "too_close_to_tell": 3}, "mean_difference": 50.0, "mean_absolute_difference_as_percent_of_the_mean_size": 12.8, "mean_absolute_difference_in_changes_between_members_as_percent_of_their_mean_size": 100.0}, "RPBE against rev-vdW-DF2": {"on_each_member's_sign": {"agree": 3, "disagree": 0}, "on_each_pair's_order": {"agree": 2, "disagree": 0, "too_close_to_tell": 1}, "mean_difference": 50.0, "mean_absolute_difference_as_percent_of_the_mean_size": 12.8, "mean_absolute_difference_in_changes_between_members_as_percent_of_their_mean_size": 66.7}}}, {"quantity": "the width of the film's window of self-limited growth up to 400 °C, in K (25 for each temperature in it)", "methods_and_checks": ["Our own mean-field simulations of thermal ALD on one face of the film, every 25 °C from 50 to 650 °C, with rate constants from plane-wave DFT: rev-vdW-DF2's structures and vibrations, and each functional's single points. Doses are 10 Pa of the precursor for 2 s and 100 Pa of each co-reactant for 10 s. optB88-vdW is close kin to rev-vdW-DF2, and RPBE has no dispersion, which can give a molecule a false barrier to landing. The model has only the film's own surface and buries free carbon only where a quantity says so, so it can miss the decomposition that ends a real window. It assumes that by-products never return, so that an uphill cycle can run, that a dose of Si or B limits itself, and that just one layer of a compound film can react in a cycle, and mixes freely. It also assumes that H and a co-reactant's own species don't crowd the precursor's, though in DFT's layers they do. Many windows rest on that, so a note gives rev-vdW-DF2's value with shared crowding where it differs. Each cycle has its own list of steps, whose choice can change a carbon-bearing precursor's growth hundreds of times, and decide whether there is any. A full layer can jam, since a step's products need their whole size in it, which can give a false lack of growth. Growth can be very sensitive to those sizes: making one residue 7% smaller cut one cycle's a hundredfold, and giving fragments that differ only in H their own sizes, in place of one, moved some onsets by over 200 K, in several functionals alike. Growth counts as the film's where it's near its composition, the precursor doesn't go on depositing with its residues, and no one foreign solid stays favoured, with over one atom a nm² of its foreign elements on the face, through all the doses (in unlimited growth, the precursor's) of the last cycle, or of most of the last ones where they swing. One usually is after some dose, so a real film may be impure. Growth doesn't count as self-limited where a longer dose of the precursor, or of a co-reactant with Al or Zn, was found to raise the deposit steeply, to several layers. All four functionals put every checked deposition from a halide, a carbonyl or RuO4 too far uphill, by about half of its enthalpy's mean size, so a lack of growth, or etching, may be false even where they agree. This model missed our pass mark against published processes (70% of each outcome right, and temperatures within 50 K, better than guessing their median and 75% in order). So did an earlier version, whose cases guided its changes. It ran at its own doses, on flat faces, and is fitted to no case, but wasn't built blind to any. Growth counted, self-limited or not, at any temperature that the paper tried, unless one foreign solid stayed favoured. The figures are rev-vdW-DF2's. Its new cases are too few for a pass. Of 6 processes that grew the metal, it grew it in 3, but all of those are just old cases with one more dose. In 6 that grew an oxide or a nitride, it grew no metal, but nothing else either. For 7 precursors, its temperatures of decomposition were a mean 219 K from the published ones (42% of the absolute temperature; +162 K with its sign), or 120 K (23%; +40 K) if their carbon can become graphite, against 85 K for guessing their median. Many of the published ones are only upper bounds, and one is disputed. On the old cases, which are no test of the changes, it grew the metal in 19 of the 24 that did (RPBE in 4, and rev-vdW-DF2 in 2 if every adsorbate crowds every other), and wrongly in 3 of the 11 that didn't. It was off by 78 K (16%; +58 K) in 18 lowest reported temperatures of growth, against 47 K for guessing, and by 267 K (50%; +255 K) in 8 of decomposition, or 126 K (24%; +37 K) with graphite, against 86 K. Temperatures outside 50 to 650 °C count as those ends, and without graphite 9 of the 15 precursors didn't decompose below 650 °C. Most of the processes that grew the metal burn the ligands of Ru, Rh or Ir, and none confirms the model's growth from a chloride, or of a silicide or an aluminide. The model also missed our pass mark on published processes for Co, Cu, Ni, Pt, W and four nitrides, with no silicide or aluminide among them. They were listed beforehand, but the model was then changed after runs on closely related cycles, and a few weren't calculated. In rev-vdW-DF2 it grew the metal in 13 of 15 that did (7 if every adsorbate crowds every other, and 4 in RPBE), though two of those were only a Cu precursor's own decomposition. The count stayed at 13 until more of nitrogen's steps were added, which made it 14, but that came after these results had been seen, so the gain is no test. It grew the metal in just 2 of 12 more that had been set aside as poorer tests. It grew a conducting nitride in 2 of 10 that did, and only from 450 °C. Of 28 that gave an oxide, another nitride or nothing, it wrongly grew the conductor in 11 (4 with that crowding), and nothing in 14. With O₂ or O₃ as the only co-reactant, all 12 processes of Co, Cu, Ni and W really gave oxides, but it gave the metal in 7. It was off by a mean 122 K (23% of the absolute temperature; +89 K with its sign) in 11 lowest reported temperatures of growth, most of all on the nitrides, against 79 K for guessing their median. In 11 temperatures of decomposition, many only bounds and none on Cu or Ni, it was off by 264 K (51%; +264 K), or 135 K (26%; +84 K) with graphite, against 66 K. Those figures count as 650 °C the 2 that didn't grow below that, and the 7 that didn't decompose (1 with graphite)."], "members": [{"member": "Mo(110)", "note": "With shared crowding, 0 K. The precursor's own deposition leaves 0 K of rev-vdW-DF2's window if its carbon can also become graphite with no barrier. At 400 °C rev-vdW-DF2 favours solid C after MoH2Cp2, by 1.32 eV an atom; and MoO2 after O2, by 1.51 eV an atom; and MoO2 after H2, by 0.09 eV an atom. The model keeps such atoms on top, for another dose to remove, so a real film may be less pure, or that solid. As the precursor lands, a ligand already lets go of much of its hold on the metal, so its binding includes that, and its first barriers aren't those of the whole molecule. Whether a search finds such a form is partly chance, and can make similar precursors' binding differ by over 2 eV. The precursor's carbon has no sink in the model's main runs, so any that stays shuts the face, and limits the growth by assumption. A lack of deposition by the precursor alone, or a window's upper end, is therefore no sign that it's stable. In the other limit, if its carbon can also become graphite with no barrier, which may be too easy, the precursor alone first goes on depositing at 75 °C in rev-vdW-DF2. Only bare C atoms and chains become graphite, so any other fragments can jam the face, and delay that by over 100 K. At 125 °C in r²SCAN+rVV10 the cycles don't settle, but swing, and their mean is given. Such swings need the model's uniform layer, and may not be real. Near or below the simulated amounts of O*, DFT's layers rebuild the face or react, so their saturation is unsure, and a real face may go on reacting.", "rev-vdW-DF2": 50.0, "r²SCAN+rVV10": 0.0, "optB88-vdW": 25.0, "RPBE": 125.0}, {"member": "Mo(111)", "note": "With shared crowding, 0 K. The precursor's own deposition leaves 0 K of rev-vdW-DF2's window if its carbon can also become graphite with no barrier. At 350 °C rev-vdW-DF2 favours solid C after MoH2Cp2, by 1.21 eV an atom; and MoO2 after O2, by 1.55 eV an atom. The model keeps such atoms on top, for another dose to remove, so a real film may be less pure, or that solid. As the precursor lands, a ligand already lets go of much of its hold on the metal, so its binding includes that, and its first barriers aren't those of the whole molecule. Whether a search finds such a form is partly chance, and can make similar precursors' binding differ by over 2 eV. The precursor's carbon has no sink in the model's main runs, so any that stays shuts the face, and limits the growth by assumption. A lack of deposition by the precursor alone, or a window's upper end, is therefore no sign that it's stable. In the other limit, if its carbon can also become graphite with no barrier, which may be too easy, the precursor alone first goes on depositing at 125 °C in rev-vdW-DF2. Only bare C atoms and chains become graphite, so any other fragments can jam the face, and delay that by over 100 K. MoO3 leaves as fast as its vapour pressure in the model allows at 625 to 650 °C in rev-vdW-DF2; 300 to 375 °C in RPBE. That rate is an upper bound, and the pressure can be several powers of ten off, so any etching, onset or end of growth there is unsure. At 325 °C in RPBE the cycles don't settle, but swing, and their mean is given. Such swings need the model's uniform layer, and may not be real. Up to 400 °C the film is etched as MoO3 in only some functionals (350 to 400 °C in RPBE), so that may be their error. At 350 °C that gas's vapour pressure is about 1e-16 Pa in rev-vdW-DF2, 1e-20 Pa in r²SCAN+rVV10, 1e-17 Pa in optB88-vdW and 1e-5 Pa in RPBE. Near or below the simulated amounts of O*, DFT's layers rebuild the face or react, so their saturation is unsure, and a real face may go on reacting.", "rev-vdW-DF2": 125.0, "r²SCAN+rVV10": 75.0, "optB88-vdW": 100.0, "RPBE": 25.0}, {"member": "Mo(321)", "note": "With shared crowding, 0 K. The precursor's own deposition leaves 0 K of rev-vdW-DF2's window if its carbon can also become graphite with no barrier. At 350 °C rev-vdW-DF2 favours solid C after MoH2Cp2, by 0.66 eV an atom; and MoO2 after O2, by 1.55 eV an atom; and MoO2 after H2, by 0.41 eV an atom. The model keeps such atoms on top, for another dose to remove, so a real film may be less pure, or that solid. In the model all sites are alike, and each fragment and top has the best place that was found, so on this face every site can act as the step's edge, and the terraces have no paths of their own. As the precursor lands, a ligand already lets go of much of its hold on the metal, so its binding includes that, and its first barriers aren't those of the whole molecule. Whether a search finds such a form is partly chance, and can make similar precursors' binding differ by over 2 eV. The precursor's carbon has no sink in the model's main runs, so any that stays shuts the face, and limits the growth by assumption. A lack of deposition by the precursor alone, or a window's upper end, is therefore no sign that it's stable. In the other limit, if its carbon can also become graphite with no barrier, which may be too easy, the precursor alone first goes on depositing at 150 °C in rev-vdW-DF2. Only bare C atoms and chains become graphite, so any other fragments can jam the face, and delay that by over 100 K. MoO3 leaves as fast as its vapour pressure in the model allows at 300 to 375 °C in RPBE. That rate is an upper bound, and the pressure can be several powers of ten off, so any etching, onset or end of growth there is unsure. At 100 °C in rev-vdW-DF2 the cycles don't settle, but swing, and their mean is given. Such swings need the model's uniform layer, and may not be real. Up to 400 °C the film is etched as MoO3 in only some functionals (350 to 400 °C in RPBE), so that may be their error. At 350 °C that gas's vapour pressure is about 1e-16 Pa in rev-vdW-DF2, 1e-20 Pa in r²SCAN+rVV10, 1e-17 Pa in optB88-vdW and 1e-5 Pa in RPBE. Near or below the simulated amounts of O*, DFT's layers rebuild the face or react, so their saturation is unsure, and a real face may go on reacting.", "rev-vdW-DF2": 150.0, "r²SCAN+rVV10": 75.0, "optB88-vdW": 125.0, "RPBE": 75.0}], "agreement": {"margin": 25.0, "all methods but RPBE": {"on_each_member's_sign": {"agree": 2, "disagree": 0, "too_close_to_tell": 1}, "on_each_pair's_order": {"agree": 2, "disagree": 0, "too_close_to_tell": 1}}, "all methods": {"on_each_member's_sign": {"agree": 1, "disagree": 0, "too_close_to_tell": 2}, "on_each_pair's_order": {"agree": 0, "disagree": 2, "too_close_to_tell": 1}}, "r²SCAN+rVV10 against rev-vdW-DF2": {"on_each_member's_sign": {"agree": 2, "disagree": 0, "too_close_to_tell": 1}, "on_each_pair's_order": {"agree": 2, "disagree": 0, "too_close_to_tell": 1}, "mean_difference": -58.3, "mean_absolute_difference_as_percent_of_the_mean_size": 53.8, "mean_absolute_difference_in_changes_between_members_as_percent_of_their_mean_size": 25.0}, "optB88-vdW against rev-vdW-DF2": {"on_each_member's_sign": {"agree": 2, "disagree": 0, "too_close_to_tell": 1}, "on_each_pair's_order": {"agree": 2, "disagree": 0, "too_close_to_tell": 1}, "mean_difference": -25.0, "mean_absolute_difference_as_percent_of_the_mean_size": 23.1, "mean_absolute_difference_in_changes_between_members_as_percent_of_their_mean_size": 0.0}, "RPBE against rev-vdW-DF2": {"on_each_member's_sign": {"agree": 2, "disagree": 0, "too_close_to_tell": 1}, "on_each_pair's_order": {"agree": 0, "disagree": 2, "too_close_to_tell": 1}, "mean_difference": -33.3, "mean_absolute_difference_as_percent_of_the_mean_size": 76.9, "mean_absolute_difference_in_changes_between_members_as_percent_of_their_mean_size": 175.0}}}]}